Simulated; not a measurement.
{"series": "Single impacts of F at 25 eV on bare Si(100), with buckled dimers (p(2×2)), along the normal", "what_changes": "the aim", "about": "These values are gathered from the members' own records, and the series may have further members that aren't given here. A pair of members is compared in the methods that have both. The methods disagree on it if two put it in opposite orders, each by more than any stated margin, and it's otherwise too close to tell if one is within that margin. Signs are counted likewise. A percentage is null where the mean size is within the margin. Agreement between methods doesn't show that they're right.", "quantities": [{"quantity": "the share of its energy that the projectile takes away, in %", "methods_and_checks": ["Each value is from one trajectory of a neutral atom into a slab at rest, by Born–Oppenheimer dynamics in VASP in the functional that is named. It hasn't been checked against measurements. The periodic cells are small, which can change what leaves and the damage. Such cells were tested against much larger ones with Ar, on a learned potential. Where either cell lost an atom off its top, both lost as many in about 70%. The counts of broken bonds differed by 28% of their mean. Bonds are judged by distance."], "members": [{"member": "a point 0.1 Å from the highest Si atom", "note": "In r²SCAN: The F is reflected, but lacks 0.82 eV along the normal to get away, and so would fall back and probably bond, which wasn't followed. Nothing else leaves within 346 fs. Once relaxed, atoms of the slab that have moved by over 1 Å: 3 Si (the deepest began 5.5 Å beneath the host's top), of which 2 took a like atom's place. The furthest move is 4.43 Å. Bonds between its remaining atoms that are broken: 6 Si–Si. New ones: 13 Si–Si (2.30 to 2.72 Å). Its own record lists a doubt.", "r²SCAN": 0.0}, {"member": "point 1 of an evenly scattered sequence", "note": "In r²SCAN: The F stays, and once relaxed lies 4.0 Å beneath the host's top, bonded to 1 Si (1.65 Å). Nothing leaves within 581 fs. Once relaxed, atoms of the slab that have moved by over 1 Å: 4 Si (the deepest began 3.0 Å beneath the host's top). The furthest move is 2.15 Å. Bonds between its remaining atoms that are broken: 4 Si–Si. New ones: 6 Si–Si (2.30 to 2.64 Å). Its own record lists a doubt.", "r²SCAN": 0.0}]}, {"quantity": "the projectile's greatest depth beneath the host's highest atom, in Å", "methods_and_checks": ["Each value is from one trajectory of a neutral atom into a slab at rest, by Born–Oppenheimer dynamics in VASP in the functional that is named. It hasn't been checked against measurements."], "members": [{"member": "a point 0.1 Å from the highest Si atom", "note": "Its own record lists a doubt.", "r²SCAN": -0.91}, {"member": "point 1 of an evenly scattered sequence", "note": "Its own record lists a doubt.", "r²SCAN": 5.54}]}, {"quantity": "the greatest kinetic energy of any of the slab's atoms, in eV", "methods_and_checks": ["Each value is from one trajectory of a neutral atom into a slab at rest, by Born–Oppenheimer dynamics in VASP in the functional that is named. It hasn't been checked against measurements."], "members": [{"member": "a point 0.1 Å from the highest Si atom", "note": "Its own record lists a doubt.", "r²SCAN": 27.45}, {"member": "point 1 of an evenly scattered sequence", "note": "Its own record lists a doubt.", "r²SCAN": 8.32}]}, {"quantity": "the potential energy at the step with the greatest force on the projectile, in eV", "methods_and_checks": ["Single points in VASP on structures from one r²SCAN trajectory for each member, counted from the slab at rest and the projectile far away. All the methods share those structures, and what an impact leaves is partly chance, so their agreement doesn't make a jump between members a trend. No such energy has been checked against a measurement."], "members": [{"member": "a point 0.1 Å from the highest Si atom", "note": "Its own record lists a doubt.", "r²SCAN": 12.98, "r²SCAN+rVV10": 12.94, "PBEsol": 12.9, "RPBE": 14.06}, {"member": "point 1 of an evenly scattered sequence", "note": "Its own record lists a doubt.", "r²SCAN": 5.19, "r²SCAN+rVV10": 5.12, "PBEsol": 4.62, "RPBE": 5.84}], "agreement": {"margin": 0.2, "all methods": {"on_each_member's_sign": {"agree": 2, "disagree": 0}, "on_each_pair's_order": {"agree": 1, "disagree": 0}}, "r²SCAN+rVV10 against r²SCAN": {"on_each_member's_sign": {"agree": 2, "disagree": 0}, "on_each_pair's_order": {"agree": 1, "disagree": 0}, "mean_difference": -0.055, "mean_absolute_difference_as_percent_of_the_mean_size": 0.6, "mean_absolute_difference_in_changes_between_members_as_percent_of_their_mean_size": 0.4}, "PBEsol against r²SCAN": {"on_each_member's_sign": {"agree": 2, "disagree": 0}, "on_each_pair's_order": {"agree": 1, "disagree": 0}, "mean_difference": -0.325, "mean_absolute_difference_as_percent_of_the_mean_size": 3.6, "mean_absolute_difference_in_changes_between_members_as_percent_of_their_mean_size": 6.3}, "RPBE against r²SCAN": {"on_each_member's_sign": {"agree": 2, "disagree": 0}, "on_each_pair's_order": {"agree": 1, "disagree": 0}, "mean_difference": 0.865, "mean_absolute_difference_as_percent_of_the_mean_size": 9.5, "mean_absolute_difference_in_changes_between_members_as_percent_of_their_mean_size": 5.5}}}]}